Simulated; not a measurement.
{"material": "Pmmn Cu₃Al(001) on I4/m Ga₂Te₅(101)", "family": "metals on semiconductors and insulators", "design": {"substrate": "Ga2Te5", "film": "Cu3Al", "fit": 1}, "method": "One abrupt interface between two stoichiometric slabs in vacuum, at 0 K, with the film strained to the substrate. Indices are on the axes of each space group's standard setting. Each crystal was relaxed beforehand in r²SCAN+rVV10 in VASP. The learned potential PET-MAD ranked its faces and endings, and with D3 chose the arrangement, and but for magnetic metals and some other magnets set the film's thinning and inner displacements and each slab's far face, which DFT holds as they are. r²SCAN+rVV10 in our DFT code (PAW, 480 eV, dipole correction) relaxed up to 6 Å on each side of the interface, and the same atoms of each slab alone, for up to three pairs of endings. The values are those of the pair with the highest work of separation less the cost of its two cuts, which is the potential's less what the bare slabs gain in DFT. Band edges are those of the unstrained bulk crystals in HSE06, plus any spin–orbit shift from r²SCAN in VASP, lined up by the atoms' potentials in each slab's middle, and followed to the interface along any field there.", "check_against_measurements": {"summary": "The barriers were compared with published measurements on 249 pairs, whatever face was measured and with a pair's two barriers related by its measured gap, and were 0.45 eV off for electrons and 0.53 for holes (root mean square), with the largest misses on wide gaps. Their differences between two substrates under one metal beat predicting none, though for electrons only narrowly without the gaps of over 5 eV, but those between two metals on one substrate didn't: they were 0.44 eV off against 0.38, though 70% of those measured at 0.2 eV or more had the right sign. The works were compared with those of 62 pairs, mostly from liquid drops on ceramics or glass and then raised by 28% (the median by which the solid metals' calculated surface energies exceed their liquids' measured surface tensions), and were 0.76 J/m² too high on average, most of all on nitrides, SiC and diamond, and their differences were worse than predicting none (1.04 against 0.54 J/m²). The dipole is unchecked. Where two metals' barriers were calculated to differ by 0.65 eV or more, the measured difference was typically a third of that, so a ranking of metals is the calculation's, and may not hold in real contacts. The 25 electron barriers that were calculated at 0.6 eV or less, with 1.5 eV or more for holes, were 0.5 eV too low on average. About a fifth of the library was added after this comparison: most of its magnets, ordered alloys and semimetals, every crystal of over 24 atoms, and those with Pr, Nd or a noble gas. Eleven electron barriers with those metals, seven of them Cr's, were then 0.77 eV off, or 0.43 without Cr on BN, which was 2.2 eV too low. Three more were stopped unfinished.", "properties": {"electron barrier": {"bar": "missed, with an error in a change of substrate of 0.63 eV, against a bar of 0.40 and 1.31 for predicting no change", "least_change_taken_as_resolved": "0.65 eV"}, "hole barrier": {"bar": "missed, with an error in a change of substrate of 0.80 eV, against a bar of 0.40 and 1.71 for predicting no change", "least_change_taken_as_resolved": "0.8 eV"}}, "failed": {"a barrier's change between two metals on one substrate": "an error of 0.44 eV, against a bar of 0.40 and 0.38 for predicting no change", "work of separation": "an error in a change of 1.04 J/m², against a bar of 0.45 and 0.54 for predicting no change"}}, "known_limit": "Against measurements of liquid metals on crystals with a gap, this method's works of separation did worse than predicting no change. They are those of ideal, clean faces, and can be many times the measured ones, above all on diamond, SiC and nitrides.", "warnings": ["Nothing tests how far the two crystals would react in time, or whether this interface could be grown. Other faces, endings or oxygen contents can give very different values."], "caution": "Some of these results are doubtful; see the notes after them.", "substrate": {"formula": "Ga2Te5", "space_group": "I4/m", "lattice_lengths_A": [8.016, 8.016, 6.861], "face": "(101)", "cells_in_the_ending": 1, "outer_planes_before_relaxing": "Te, Ga at 0.4 Å, Te at 0.8 Å, Te at 1.7 Å", "on_the_relaxed_bare_face": "each element's outermost atom lies at a depth of 0.0 Å for Te and 1.5 Å for Ga", "hse06_gap_eV": 1.5, "r2scan_rvv10_gap_without_spin_orbit_coupling_eV": 1.18, "spin_orbit_coupling_included": true, "bare_ionisation_energy_eV": 5.47, "bare_electron_affinity_eV": 3.98}, "film": {"formula": "Cu3Al", "space_group": "Pmmn", "lattice_lengths_A": [4.175, 5.096, 4.498], "face": "(001)", "cells_in_the_ending": 1, "outer_planes_before_relaxing": "CuAl, Cu₂ at 0.8 Å, Cu₂ at 2.2 Å", "on_the_relaxed_bare_face": "each element's outermost atom lies at a depth of 0.0 Å for Al and 0.1 Å for Cu", "note": "The lattice lengths are the unstrained crystal's, and the bare levels the strained film's.", "bare_work_function_eV": 4.48}, "fit": "2 cells of Cu₃Al(001) on 1 of Ga₂Te₅(101), with [1-10] along [1-1-1], in 42.3 Å² and 83 atoms; the film is strained by +3.5% and −4.0% in the plane and −0.1% along its normal", "values": {"electron_barrier_eV": 1.03, "hole_barrier_eV": 0.47, "work_of_separation_J_per_m2": 1.2, "shortest_distance_across_A": 2.38, "interface_dipole_eV": -0.52}, "standard_errors": {"electron_barrier_eV": 0.09, "hole_barrier_eV": 0.09, "interface_dipole_eV": 0.28, "shortest_distance_across_A": 0.02}, "definitions": {"electron_barrier_eV": "The substrate's conduction edge less the Fermi level.", "hole_barrier_eV": "The Fermi level less the substrate's valence edge.", "work_of_separation_J_per_m2": "The energy to part the interface into two relaxed slabs, with the film still strained.", "shortest_distance_across_A": "The shortest distance between an atom of the substrate and one of the film.", "interface_dipole_eV": "How far joining raises the film's levels against the substrate's, from where a common vacuum level puts them.", "standard_errors": "Rough allowances for tied endings, a field in a slab, charge in r²SCAN's bands or a semimetal's gap on the k-mesh. They aren't statistical, and leave out the method's own error."}, "search": ["the learned potential PET-MAD, with D3's dispersion, relaxed 32 placings of 2 pairs of endings, and has a work of separation of 1.48 J/m² for this one", "Ga₂Te₅ ends, before relaxing and in one cell of its face, in Te, Ga at 0.4 Å, Te at 0.8 Å, Te at 1.7 Å", "Cu₃Al ends, before relaxing and in one cell of its face, in CuAl, Cu₂ at 0.8 Å, Cu₂ at 2.2 Å"], "other_endings": ["in the same DFT with Cu₃Al ending in Cu₂, CuAl at 0.8 Å, CuAl at 2.3 Å, which ranks 0.01 J/m² behind: electron barrier 0.85 eV, hole barrier 0.65 eV, dipole +0.03 eV and work of separation 1.19 J/m², with a bare work function of 4.86 eV for Cu₃Al and Cu–Ga nearest across (its joined cell's furthest atom, of Ga, moved 1.76 Å; less sure, for a rearranged joined cell and the start of a reaction or of mixing)", "another pair of endings ties with the first, in this ranking or in the potential's alone, so its values could have come first"], "bonding": "shortest distance across 2.38 Å (Cu–Ga, the film's atom first); contacts within 1.17 times their covalent radii and 0.7 Å of both atoms' shortest: Cu–Ga 9.5 per nm² at 2.38–2.96 Å, Cu–Te 11.8 per nm² at 2.52–3.02 Å, Al–Te 4.7 per nm² at 2.75–2.79 Å", "structure": {"cell_A": [[6.626, 0.0, 0.0], [1.776, 6.383, 0.0], [0.0, 0.0, 51.2]], "symbols": "Te Ga Te Te Te Ga Te Te Ga Te Te Te Ga Te Te Ga Te Te Te Ga Te Te Ga Te Te Te Ga Te Te Ga Te Te Te Ga Te Al Cu Cu Cu Cu Cu Cu Al Al Cu Cu Cu Cu Cu Cu Al Al Cu Cu Cu Cu Cu Cu Al Al Cu Cu Cu Cu Cu Cu Al Al Cu Cu Cu Cu Cu Cu Al Al Cu Cu Cu Cu Cu Cu Al", "substrate_atoms": 35, "positions_from_the_learned_potential_A": [[3.45, 4.49, 6.74], [2.31, 2.76, 8.18], [6.55, 1.8, 7.73], [5.63, 4.57, 8.54], [3.33, 0.95, 9.77], [0.71, 0.62, 9.99], [1.69, 4.56, 10.41], [6.38, 1.68, 12.24], [7.35, 5.58, 12.65], [4.73, 5.31, 12.99], [2.26, 1.71, 13.96], [1.55, 4.5, 14.92], [5.57, 4.23, 15.26], [4.75, 1.75, 15.68], [4.61, 5.36, 17.45], [3.79, 2.88, 17.86], [1.18, 2.61, 18.2], [7.11, 5.4, 19.17], [4.63, 1.8, 20.13], [2.02, 1.53, 20.47], [2.98, 5.43, 20.89], [1.05, 2.67, 22.66], [0.24, 0.18, 23.08], [6.03, 6.29, 23.42], [3.55, 2.7, 24.38], [2.85, 5.49, 25.35], [6.87, 5.22, 25.68], [6.05, 2.73, 26.1], [4.11, 0.04, 27.76], [5.2, 3.99, 28.27], [2.61, 3.6, 28.72], [2.22, 6.31, 29.77], [6.08, 2.74, 30.5], [2.07, 3.17, 31.29], [5.45, 6.19, 31.27], [1.37, 2.89, 44.46], [3.47, 4.48, 44.41], [3.63, 2.09, 43.84], [5.73, 3.68, 43.84], [2.41, 3.68, 42.27], [4.52, 5.28, 42.27], [2.58, 1.29, 41.62], [4.68, 2.89, 41.6], [1.36, 2.89, 40.08], [3.46, 4.48, 40.09], [3.62, 2.09, 39.4], [5.73, 3.69, 39.4], [2.42, 3.69, 37.91], [4.51, 5.28, 37.91], [2.57, 1.29, 37.23], [4.68, 2.89, 37.22], [1.37, 2.89, 35.7], [3.49, 4.49, 35.7], [3.63, 2.09, 35.05], [5.75, 3.69, 34.98], [2.45, 3.76, 33.52], [4.49, 5.28, 33.51], [2.58, 1.37, 32.9], [4.66, 2.88, 32.86], [5.57, 6.08, 44.46], [5.89, 1.29, 44.41], [7.83, 5.28, 43.84], [1.52, 0.49, 43.84], [4.84, 0.49, 42.27], [6.94, 2.09, 42.27], [6.78, 4.48, 41.62], [2.25, 6.08, 41.6], [5.56, 6.08, 40.08], [5.89, 1.29, 40.09], [7.82, 5.28, 39.4], [1.53, 0.5, 39.4], [4.84, 0.5, 37.91], [6.94, 2.09, 37.91], [6.78, 4.48, 37.21], [2.25, 6.08, 37.21], [5.57, 6.08, 35.7], [5.88, 1.29, 35.71], [7.84, 5.28, 34.99], [1.51, 0.48, 34.99], [4.91, 0.5, 33.51], [6.94, 2.06, 33.51], [6.8, 4.47, 32.76], [2.28, 6.07, 32.56]], "relaxed_positions_A": [[3.45, 4.49, 6.74], [2.31, 2.76, 8.18], [6.55, 1.8, 7.73], [5.63, 4.57, 8.54], [3.33, 0.95, 9.77], [0.71, 0.62, 9.99], [1.69, 4.56, 10.41], [6.38, 1.68, 12.24], [7.35, 5.58, 12.65], [4.73, 5.31, 12.99], [2.26, 1.71, 13.96], [1.55, 4.5, 14.92], [5.57, 4.23, 15.26], [4.75, 1.75, 15.68], [4.61, 5.36, 17.45], [3.79, 2.88, 17.86], [1.18, 2.61, 18.2], [7.11, 5.4, 19.17], [4.63, 1.8, 20.13], [2.02, 1.53, 20.47], [2.98, 5.43, 20.89], [1.05, 2.67, 22.66], [0.24, 0.18, 23.08], [6.03, 6.29, 23.42], [3.55, 2.7, 24.38], [2.85, 5.49, 25.35], [6.87, 5.22, 25.68], [6.05, 2.73, 26.1], [4.01, 0.06, 27.72], [5.13, 4.0, 28.21], [2.56, 3.64, 28.78], [2.23, 6.36, 29.76], [6.02, 2.78, 30.45], [1.98, 3.06, 31.33], [5.52, 6.19, 31.33], [1.41, 2.88, 44.57], [3.51, 4.47, 44.52], [3.68, 2.08, 43.94], [5.77, 3.67, 43.94], [2.46, 3.67, 42.38], [4.56, 5.27, 42.38], [2.62, 1.28, 41.73], [4.72, 2.88, 41.71], [1.41, 2.88, 40.19], [3.51, 4.47, 40.2], [3.67, 2.08, 39.51], [5.77, 3.68, 39.51], [2.46, 3.68, 38.02], [4.56, 5.27, 38.02], [2.62, 1.28, 37.31], [4.73, 2.89, 37.29], [1.42, 2.89, 35.77], [3.53, 4.48, 35.76], [3.67, 2.08, 35.09], [5.81, 3.7, 35.03], [2.49, 3.77, 33.54], [4.54, 5.27, 33.55], [2.6, 1.36, 32.96], [4.71, 2.87, 32.86], [5.61, 6.07, 44.57], [5.94, 1.28, 44.52], [7.88, 5.27, 43.94], [1.57, 0.48, 43.94], [4.88, 0.48, 42.38], [6.99, 2.08, 42.38], [6.82, 4.47, 41.73], [2.3, 6.07, 41.71], [5.61, 6.07, 40.19], [5.93, 1.28, 40.2], [7.87, 5.27, 39.51], [1.57, 0.49, 39.51], [4.89, 0.49, 38.02], [6.98, 2.08, 38.02], [6.82, 4.47, 37.3], [2.29, 6.06, 37.28], [5.62, 6.07, 35.78], [5.92, 1.28, 35.78], [7.89, 5.28, 35.04], [1.55, 0.47, 35.05], [4.96, 0.49, 33.55], [6.97, 2.04, 33.56], [6.86, 4.46, 32.82], [2.32, 6.1, 32.53]], "largest_force_eV_per_A": 0.021}, "notes_on_the_results": {"warnings": ["The joined cell has rearranged, moving an atom of Ga in Ga₂Te₅ by 1.5 Å, and another search could end elsewhere.", "The crystals have begun to react or mix, and the values include that. These atoms have lost at least half of their shortest bonds to their own crystal, and are bonded to the other: 1 Te of Ga₂Te₅ (from Ga to Cu)."]}, "run_times": ["structure search with the learned potential PET-MAD and D3 (83 atoms): 200 s on 16 vCPUs (AMD EPYC).", "r²SCAN+rVV10 potentials and edges of a bulk crystal in our DFT code (7 atoms): 7 s on 16 vCPUs (Intel Xeon).", "HSE06 band edges of a bulk crystal in our DFT code (7 atoms): 8 s on 16 vCPUs (AMD EPYC).", "r²SCAN+rVV10 relaxation of a slab in our DFT code, 5 runs (35 to 83 atoms): 90 to 521 s each on 16 vCPUs (AMD EPYC, Intel Xeon).", "r²SCAN+rVV10 single point of a slab in our DFT code, 5 runs (35 to 83 atoms): 60 to 416 s each on 16 vCPUs (AMD EPYC, Intel Xeon)."]}